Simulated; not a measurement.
{"formula": "RaSc2Si3O10", "space_group": "P2_1/m", "property": "orbital make-up of the electronic states", "method": {"name": "r²SCAN, with Löwdin's projections of the states", "program": "our DFT code", "known_error": "In our tests on 61 crystals, our DFT code and VASP agreed within 0.05 eV on a centre and 1 point on a share nine times in ten, but another choice of orbitals often changes a share by 10 to 60% of itself, and typically moves a centre by 0.1 eV, or by 0.3 for an early metal's d and 0.7 for a metal's p."}, "notes": ["Our DFT code projects the states on free atoms' orbitals, made orthogonal by Löwdin's method, and our own script averages over energy, so counts and shares are approximate.", "A shell's centre is the mean energy of the middle 80% of its filled states, over all its element's atoms, and its marks are the means around their 10% and 90% points. Its count includes its share of the bonds, so a formally empty shell has one too.", "What a shell has below the lowest energy that is counted, as in the 2s bands of N, O and F, is left out, so its count can be short.", "Energies are from the valence-band top, and states are counted down to −12 eV. A shell may have gaps between its marks, so its centre is a mean and needn't be a level. Weight in a distant band can pull a mark far out, and the centre too.", "The shares of the highest filled and the lowest empty state are means over any states that are degenerate with them. Those within 0.3 eV can differ, since a flatter band nearby can outweigh that state.", "The rest of the states lies in shells that aren't named, such as most elements' outer s, or in no orbital, as between the atoms. Most metals' empty p shells aren't projected on, so their neighbours' counts and shares take in part of that weight.", "The empty d shell of Ra is projected on for the shares, and not for the counts.", "The d shells of Ra and Sc are wide enough to take in part of the neighbours' states, so their weight in the filled states can be too high.", "The values leave out spin–orbit coupling.", "The remaining notes are on the crystal's structure and ground state.", "Nearly all the compounds of Ra from which the hull is built are copies of like elements' compounds, so a missing competing phase is likelier than usual.", "The gap in r²SCAN is typically 20 to 30% too narrow, by our tests."], "structure": {"cell": {"a": 5.305, "b": 12.046, "c": 6.641, "beta": 107.67}, "sites": [["Ra", "2e", 0.2365, 0.25, 0.4636], ["Sc", "4f", 0.1509, 0.6016, 0.1789], ["Si", "2e", 0.4302, 0.25, 0.0049], ["Si", "4f", 0.3031, 0.5538, 0.7148], ["O", "2e", 0.1248, 0.25, 0.8584], ["O", "2e", 0.6562, 0.25, 0.8872], ["O", "4f", 0.0968, 0.5432, 0.8555], ["O", "4f", 0.1561, 0.6099, 0.4879], ["O", "4f", 0.4597, 0.0591, 0.7071], ["O", "4f", 0.4645, 0.1429, 0.16]], "relaxed_in": "r²SCAN", "starting_structure": "a guess, made by putting other elements into another crystal's structure, with its cell estimated from like compounds, by learned potentials and a fit to DFT's volumes"}, "values": {"filled_shells": {"Sc 3d": {"electrons_per_atom": 1.1, "centre_eV": -2.72, "lower_mark_eV": -5.0, "upper_mark_eV": -0.9}, "Si 3p": {"electrons_per_atom": 0.9, "centre_eV": -4.12, "lower_mark_eV": -6.7, "upper_mark_eV": -1.9}, "O 2p": {"electrons_per_atom": 5.1, "centre_eV": -2.38, "lower_mark_eV": -5.4, "upper_mark_eV": -0.5}}, "shares_within_0.3_eV_of_the_valence_band_top_percent": {"O 2p": 95, "Sc 3d": 1, "Ra 6d": 1, "the rest": 2}, "shares_within_0.3_eV_of_the_conduction_band_bottom_percent": {"Sc 3d": 87, "O 2p": 6, "Ra 6d": 2, "Si 3p": 1, "the rest": 4}, "shares_of_the_highest_filled_state_percent": {"O 2p": 97, "Sc 3d": 1, "Ra 6d": 1, "the rest": 2}, "shares_of_the_lowest_empty_state_percent": {"Sc 3d": 94, "O 2p": 3, "Ra 6d": 1, "Si 3p": 1, "the rest": 2}}, "ground_state": {"method": "r²SCAN", "program": "our DFT code", "energy_above_hull_meV_per_atom": 0, "magnetic_order": "none"}, "run_times": {"this_property": ["Our DFT code, r²SCAN single point with density of states, 2 runs (32 atoms, 60 k-points, 495-point k-mesh for the density of states): 2.5 to 2.6 min each on 16 vCPUs (Intel Xeon).", "Of these, the runs added for the analysis of the shells (methods run: r²SCAN) used 40 vCPU-minutes.", "Of these, the runs added for the analysis of the band edges (methods run: r²SCAN) used 41 vCPU-minutes.", "A calculation may also rest on runs that weren't added for it."]}}